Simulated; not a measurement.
{"property": "segregation of a dopant, solute or vacancy to a planar fault", "host": "Ta", "host_structure": "bcc", "fault": "coherent twin boundary on (1 1 2)", "guest": "Zn on a site of Ta", "series": ["Guests on sites of Ta at the coherent twin boundary on (1 1 2) in bcc Ta"], "definition": "A segregation energy is that of the cell with the guest at a site, less that with it at the reference, 8.8 Å from the fault's middle. A negative one means that the fault binds the guest. The crystal is mirrored across the boundary. As the clean fault relaxed, its two sides moved 0.5 Å sideways from the ideal structure's.", "method": "r²SCAN in our DFT code, with plane waves and PAW, in a fixed periodic cell of 156 sites, in which the faults lie 18 Å apart and the guest 9.3 Å from its images. The learned potential PET-MAD, which knows no charge, relaxed 15 starts, with the guest or its neighbours pushed off each site. r²SCAN relaxed every atom, from each ideal site, keeping each start's symmetry, with each grain's centre held sideways. The plane waves faded out smoothly about a cutoff of 360 eV, with Gaussian smearing of 0.2 eV, and energies are taken to zero width. It was relaxed on 4×4×1 k-points, and its energy is on 7×6×2 (generalised). Our DFT code's search for lower electronic states ran on each final structure, on the coarser mesh, and included magnetic ones. PBEsol and RPBE repeated the main sites as single points on r²SCAN's structures, at 300 and 300 eV. The structures were scaled by 0.993 for PBEsol and 1.010 for RPBE, which brings the pure host to that functional's own volume. There is no spin–orbit coupling, and no vibration or temperature. Neighbours are listed out to 3.49 Å, or to 1.22 times the nearest one's distance if that is more.", "known_errors": "These segregation energies haven't been checked against measurements. Wider or longer cells, or denser k-meshes, moved the energies of ten substitutional solutes in nonmagnetic elemental metals by 0.005 eV (5%) on average, and at most by 0.02. Larger cells weren't tried in compounds. A search with three times the starts and no symmetry changed one of 13 cases drawn at random, none of them an interstitial, by over 0.01 eV. That was Ni in TiN, by 0.06, which can leave its site in several directions. A metal's expansion is an estimate, corrected by the finer mesh's stress and a guessed stiffness, and can differ by 0.05 Å from its relaxed structure's.", "doubts": ["Some of these results are doubtful; see the notes after them."], "segregation_energy_on_the_site_nearest_the_fault's_middle_eV": {"r2SCAN": -0.059, "PBEsol": -0.099, "RPBE": -0.065}, "agreement": "The methods agree on the sign. They span 0.04, or 54% of their mean size.", "sites": [{"height_ang": -0.67, "segregation_energy_eV": {"r2SCAN": -0.059, "PBEsol": -0.099, "RPBE": -0.065}, "r2SCAN": {"without_the_guest": {"neighbours_ang": "1 Ta at 2.810, 2 Ta at 2.856, 2 Ta at 2.862, 1 Ta at 2.909, 4 Ta at 3.054, 1 Ta at 3.258, 2 Ta at 3.385", "bader_charge_e": 0.02}, "neighbours_ang": "1 Ta at 2.824, 3 Ta at 2.840, 2 Ta at 2.867, 2 Ta at 3.037, 2 Ta at 3.088, 1 Ta at 3.193, 2 Ta at 3.367", "move_off_the_site_ang": 0.08, "bader_charge_e": -0.59, "segregation_on_the_coarser_mesh_eV": -0.042}}, {"height_ang": -2.08, "segregation_energy_eV": {"r2SCAN": -0.056, "PBEsol": -0.072, "RPBE": -0.06}, "r2SCAN": {"without_the_guest": {"neighbours_ang": "1 Ta at 2.810, 1 Ta at 2.824, 2 Ta at 2.843, 2 Ta at 2.856, 2 Ta at 2.862, 1 Ta at 3.281, 2 Ta at 3.289, 2 Ta at 3.385", "bader_charge_e": -0.04}, "neighbours_ang": "1 Ta at 2.797, 2 Ta at 2.806, 1 Ta at 2.826, 1 Ta at 2.832, 1 Ta at 2.842, 2 Ta at 2.894, 1 Ta at 3.163, 2 Ta at 3.287, 2 Ta at 3.406", "move_off_the_site_ang": 0.12, "bader_charge_e": -0.64, "segregation_on_the_coarser_mesh_eV": -0.032}}, {"height_ang": -3.38, "segregation_energy_eV": {"r2SCAN": 0.088}, "r2SCAN": {"without_the_guest": {"neighbours_ang": "2 Ta at 2.843, 3 Ta at 2.862, 2 Ta at 2.868, 1 Ta at 2.909, 1 Ta at 3.258, 2 Ta at 3.289, 2 Ta at 3.301, 1 Ta at 3.318", "bader_charge_e": 0.02}, "neighbours_ang": "3 Ta at 2.847, 2 Ta at 2.874, 2 Ta at 2.884, 1 Ta at 2.900, 1 Ta at 3.250, 2 Ta at 3.256, 1 Ta at 3.320, 2 Ta at 3.343", "move_off_the_site_ang": 0.04, "bader_charge_e": -0.59, "segregation_on_the_coarser_mesh_eV": 0.099}}, {"height_ang": -7.44, "segregation_energy_eV": {"r2SCAN": -0.028}, "r2SCAN": {"without_the_guest": {"neighbours_ang": "7 Ta at 2.862, 1 Ta at 2.866, 3 Ta at 3.302, 3 Ta at 3.309", "bader_charge_e": 0.0}, "neighbours_ang": "4 Ta at 2.865, 4 Ta at 2.871, 1 Ta at 3.300, 3 Ta at 3.315, 2 Ta at 3.321", "move_off_the_site_ang": 0.0, "bader_charge_e": -0.62, "segregation_on_the_coarser_mesh_eV": -0.022}}, {"height_ang": -8.79, "role": "the reference", "stands_at_eV": 0.0, "r2SCAN": {"without_the_guest": {"neighbours_ang": "8 Ta at 2.862, 6 Ta at 3.307", "bader_charge_e": 0.0}, "neighbours_ang": "2 Ta at 2.862, 6 Ta at 2.870, 2 Ta at 3.301, 4 Ta at 3.322", "move_off_the_site_ang": 0.0, "bader_charge_e": -0.62}}], "relaxation_volume_at_the_reference_from_the_cell's_pressure_r2SCAN_ang3": -3.3, "clean_fault_r2SCAN": {"energy_mJ_per_m2": 255, "expansion_along_the_normal_ang": 0.04, "volume_for_each_site_ang3": 18.09}, "perfect_crystal_r2SCAN": {"space_group": "Im-3m (229)", "unstrained_cell_to_which_the_indices_refer": {"a_ang": 3.305, "b_ang": 3.305, "c_ang": 3.305, "alpha": 90.0, "beta": 90.0, "gamma": 90.0}, "bulk_modulus_at_fixed_shape_and_sites_GPa": 200}, "structures_r2SCAN": {"about": "The atoms are those nearest the guest, in Å from it, with z along the fault's normal.", "cell_ang": [[0.0, -9.348, 0.0], [8.587, 4.674, 0.0], [0.0, 0.0, 35.15]], "at_a_height_of_-0.67_ang": ["Zn 0.000 0.000 0.000", "Ta -0.492 0.000 2.780", "Ta 0.867 -2.349 -1.340", "Ta 0.867 2.349 -1.340", "Ta -2.839 0.000 0.059", "Ta -1.044 0.000 -2.668", "Ta 2.865 0.000 0.117", "Ta -1.397 2.308 1.394", "Ta -1.397 -2.308 1.394", "Ta 1.478 -2.314 1.414", "Ta 1.478 2.314 1.414", "Ta 1.832 0.000 -2.615", "Ta -1.999 2.357 -1.336", "Ta -1.999 -2.357 -1.336", "Ta 2.373 0.000 2.874", "Ta -3.380 0.000 2.802", "Ta 3.721 -2.329 -1.302", "Ta 3.721 2.329 -1.302", "Ta -0.068 -2.340 -3.984", "Ta -0.068 2.340 -3.984", "Ta 0.013 4.674 0.076", "Ta -3.888 0.000 -2.629", "Ta 0.413 -2.322 4.107", "Ta 0.413 2.322 4.107", "Ta -4.253 2.333 1.427", "Ta -4.253 -2.333 1.427"], "at_the_reference": ["Zn 0.000 0.000 0.000", "Ta 0.959 0.000 2.697", "Ta -0.959 0.000 -2.697", "Ta 0.954 -2.346 -1.349", "Ta -0.954 2.346 1.349", "Ta 0.954 2.346 -1.349", "Ta -0.954 -2.346 1.349", "Ta 2.873 0.000 -0.001", "Ta -2.873 0.000 0.001", "Ta 1.903 0.000 -2.697", "Ta -1.903 0.000 2.697", "Ta 1.925 -2.346 1.350", "Ta -1.925 2.346 -1.350", "Ta 1.925 2.346 1.350", "Ta -1.925 -2.346 -1.350", "Ta 0.009 -2.338 4.031", "Ta -0.009 -2.338 -4.031", "Ta 0.009 2.338 4.031", "Ta -0.009 2.338 -4.031", "Ta 3.815 0.000 2.686", "Ta -3.815 0.000 -2.686", "Ta -3.809 2.343 1.337", "Ta 3.809 -2.343 -1.337", "Ta -3.809 -2.343 1.337", "Ta 3.809 2.343 -1.337", "Ta 0.000 -4.674 0.000"]}, "notes_on_the_results": {"doubts": ["r²SCAN in VASP gave no result, as its run crashed, or ran out of time or memory.", "The two farthest sites differ by 0.028 eV, or 32% of the largest energy near the fault, so the reference is that uncertain."]}, "run_times": ["r²SCAN relaxation of the perfect crystal, in our DFT code (1 atoms): 18 s on 8 vCPUs (AMD EPYC).", "a search of a boundary's structures on the learned potential PET-MAD (26 atoms): 58 s on 16 vCPUs (AMD EPYC).", "r²SCAN relaxation of a fault, with single points of it and of the perfect crystal, in our DFT code, in which at least one calculation stopped for want of memory (26 atoms): 2,275 s on 16 vCPUs (AMD EPYC).", "a search of a guest's sites and forms on the learned potential PET-MAD (156 atoms): 26 s on 16 vCPUs (Intel Xeon).", "r²SCAN runs of the wide cell without a guest, in our DFT code, 2 runs (156 atoms): 239 to 1,662 s each on 16 vCPUs (AMD EPYC).", "r²SCAN relaxation and single point of a guest at one site, in our DFT code, 5 runs (156 atoms): 1,667 to 4,163 s each on 32 vCPUs (AMD EPYC, AMD EPYC 9755, Intel Xeon).", "PBEsol search for the perfect crystal's volume, in our DFT code (1 atoms): 7 s on 8 vCPUs (AMD EPYC).", "PBEsol single points on r²SCAN's structures, in our DFT code, 3 runs (156 atoms): 1,947 to 3,158 s each on 16 vCPUs (Intel Xeon, Intel Xeon 6975P-C, Intel Xeon Platinum 8488C).", "RPBE search for the perfect crystal's volume, in our DFT code (1 atoms): 6 s on 8 vCPUs (AMD EPYC).", "RPBE single points on r²SCAN's structures, in our DFT code, 3 runs (156 atoms): 2,171 to 3,199 s each on 16 vCPUs (Intel Xeon)."]}